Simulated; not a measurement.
{"material": "Fm-3m ZrO₂(111) on P-3m1 CaCd₂Sb₂(0001)", "family": "junctions of semiconductors and insulators", "design": {"substrate": "CaCd2Sb2", "film": "ZrO2 Fm-3m", "fit": 1}, "method": "One abrupt interface between two stoichiometric slabs in vacuum, at 0 K, with the film strained to the substrate. Indices are on the axes of each space group's standard setting. Each crystal was relaxed beforehand in r²SCAN+rVV10 in VASP. The learned potential PET-MAD ranked its faces and endings, and with D3 chose the arrangement, and but for magnetic metals and some other magnets set the film's thinning and inner displacements and each slab's far face, which DFT holds as they are. r²SCAN+rVV10 in our DFT code (PAW, 480 eV, dipole correction) relaxed up to 6 Å on each side of the interface, and the same atoms of each slab alone, for up to three pairs of endings. The values are those of the pair with the highest work of separation less the cost of its two cuts, which is the potential's less what the bare slabs gain in DFT. Band edges are those of the unstrained bulk crystals in HSE06, plus any spin–orbit shift from r²SCAN in VASP, lined up by the atoms' potentials in each slab's middle, and followed to the interface along any field there.", "check_against_measurements": {"summary": "The valence offsets were compared with published measurements on 103 pairs, whatever face was measured, and the conduction offsets on 40, many of them derived from measured gaps. They were 0.91 and 0.93 eV off (root mean square). Half of the valence offsets were within 0.38 eV, but 19 missed by over 1 eV, and the worst by 3.9 eV. Sorted afterwards, those with a face that is said to be made neutral by a partly filled plane, or with a warning of a field, did no better than predicting no change, and those with a gap of over 6 eV were about 1.2 eV off. The work and the dipole are unchecked. About a fifth of the library was added after this comparison: most of its magnets, ordered alloys and semimetals, every crystal of over 24 atoms, and those with Pr, Nd or a noble gas.", "properties": {"valence offset": {"bar": "missed, with a mean error in a change of 0.92 eV, against a bar of 0.35 and 1.76 for predicting no change", "least_change_taken_as_resolved": "0.95 eV"}, "conduction offset": {"bar": "missed, with a mean error in a change of 0.70 eV, against a bar of 0.35 and 1.42 for predicting no change", "least_change_taken_as_resolved": "0.95 eV"}}}, "known_limit": "Our DFT code often warns that a k-mesh, which is shifted off Γ, lacks the crystal's symmetry. For 107 bulk crystals with that warning, the HSE06 gaps were within 0.1 eV of VASP's. Its effect on the slabs is untested.", "warnings": ["Nothing tests how far the two crystals would react in time, or whether this interface could be grown. Other faces, endings or oxygen contents can give very different values."], "substrate": {"formula": "CaCd2Sb2", "space_group": "P-3m1", "lattice_lengths_A": [4.666, 4.666, 7.579], "face": "(0001)", "cells_in_the_ending": 1, "outer_planes_before_relaxing": "Cd, Sb at 1.0 Å, Ca at 2.8 Å", "on_the_relaxed_bare_face": "each element's outermost atom lies at a depth of 0.0 Å for Cd, 0.5 Å for Sb and 2.5 Å for Ca", "hse06_gap_eV": 0.58, "r2scan_rvv10_gap_without_spin_orbit_coupling_eV": 0.54, "spin_orbit_coupling_included": true, "bare_ionisation_energy_eV": 4.0, "bare_electron_affinity_eV": 3.42}, "film": {"formula": "ZrO2", "space_group": "Fm-3m", "lattice_lengths_A": [5.081, 5.081, 5.081], "face": "(111)", "cells_in_the_ending": 1, "outer_planes_before_relaxing": "O, Zr at 0.7 Å, O at 1.5 Å, O at 2.9 Å", "on_the_relaxed_bare_face": "each element's outermost atom lies at a depth of 0.0 Å for O and 0.8 Å for Zr", "note": "The lattice lengths are the unstrained crystal's, and the bare levels the strained film's.", "hse06_gap_eV": 5.0, "r2scan_rvv10_gap_without_spin_orbit_coupling_eV": 3.89, "spin_orbit_coupling_included": true, "bare_ionisation_energy_eV": 7.99, "bare_electron_affinity_eV": 2.99}, "fit": "7 cells of ZrO₂(111) on 4 of CaCd₂Sb₂(0001), with [12-3] along [11-20], in 75.4 Å² and 207 atoms; the film is strained by −1.8% and −1.8% in the plane and +2.2% along its normal", "values": {"valence_offset_eV": -4.49, "conduction_offset_eV": -0.08, "work_of_separation_J_per_m2": 0.42, "shortest_distance_across_A": 2.52, "interface_dipole_eV": -0.51, "alignment": "between types I and II, as the two conduction edges are nearly level"}, "standard_errors": {}, "definitions": {"valence_offset_eV": "The film's valence edge less the substrate's.", "conduction_offset_eV": "The film's conduction edge less the substrate's.", "work_of_separation_J_per_m2": "The energy to part the interface into two relaxed slabs, with the film still strained.", "shortest_distance_across_A": "The shortest distance between an atom of the substrate and one of the film.", "interface_dipole_eV": "How far joining raises the film's levels against the substrate's, from where a common vacuum level puts them."}, "search": ["the learned potential PET-MAD, with D3's dispersion, relaxed 32 placings, and has a work of separation of 0.60 J/m² for this one", "CaCd₂Sb₂ ends, before relaxing and in one cell of its face, in Cd, Sb at 1.0 Å, Ca at 2.8 Å", "ZrO₂ ends, before relaxing and in one cell of its face, in O, Zr at 0.7 Å, O at 1.5 Å, O at 2.9 Å"], "other_endings": [], "bonding": "shortest distance across 2.52 Å (O–Cd, the film's atom first); contacts within 1.17 times their covalent radii and 0.7 Å of both atoms' shortest: Zr–Cd 1.3 per nm² at 3.67 Å", "structure": {"cell_A": [[9.332, 0.0, 0.0], [-4.666, 8.081, 0.0], [0.0, 0.0, 56.0]], "symbols": "Cd Sb Ca Sb Cd Cd Sb Ca Sb Cd Cd Sb Ca Sb Cd Cd Sb Ca Sb Cd Cd Sb Ca Sb Cd Cd Sb Ca Sb Cd Cd Sb Ca Sb Cd Cd Sb Ca Sb Cd Cd Sb Ca Sb Cd Cd Sb Ca Sb Cd Cd Sb Ca Sb Cd Cd Sb Ca Sb Cd O Zr O O Zr O O Zr O O Zr O O Zr O O Zr O O Zr O O Zr O O Zr O O Zr O O Zr O O Zr O O Zr O O Zr O O Zr O O Zr O O Zr O O Zr O O Zr O O Zr O O Zr O O Zr O O Zr O O Zr O O Zr O O Zr O O Zr O O Zr O O Zr O O Zr O O Zr O O Zr O O Zr O O Zr O O Zr O O Zr O O Zr O O Zr O O Zr O O Zr O O Zr O O Zr O O Zr O O Zr O O Zr O O Zr O O Zr O O Zr O O Zr O", "substrate_atoms": 60, "positions_from_the_learned_potential_A": [[2.33, 1.35, 6.86], [-0.0, 2.7, 7.4], [0.0, 0.0, 9.36], [2.33, 1.35, 11.14], [-0.0, 2.69, 12.15], [2.33, 1.35, 14.11], [-0.0, 2.69, 15.13], [0.0, 0.0, 16.92], [2.33, 1.35, 18.71], [-0.0, 2.69, 19.73], [2.33, 1.35, 21.69], [0.01, 2.7, 22.66], [9.33, 0.0, 24.47], [2.23, 1.42, 26.25], [-0.14, 2.67, 27.19], [-0.0, 5.39, 6.86], [-2.34, 6.74, 7.4], [-2.33, 4.04, 9.36], [-0.0, 5.39, 11.14], [-2.33, 6.73, 12.15], [-0.0, 5.39, 14.11], [-2.33, 6.73, 15.13], [-2.33, 4.04, 16.92], [-0.0, 5.39, 18.71], [-2.33, 6.73, 19.73], [-0.0, 5.39, 21.69], [-2.34, 6.73, 22.66], [-2.27, 4.03, 24.52], [-0.01, 5.39, 26.37], [-2.29, 6.87, 27.19], [7.0, 1.35, 6.86], [4.66, 2.7, 7.4], [4.67, 0.0, 9.36], [7.0, 1.35, 11.14], [4.67, 2.69, 12.15], [7.0, 1.35, 14.11], [4.67, 2.69, 15.13], [4.67, -0.0, 16.92], [7.0, 1.35, 18.71], [4.67, 2.69, 19.73], [7.0, 1.35, 21.69], [4.66, 2.69, 22.68], [-0.05, 8.03, 24.52], [6.97, 1.23, 26.26], [4.66, 2.7, 26.77], [4.66, 5.39, 6.86], [2.33, 6.74, 7.4], [2.33, 4.04, 9.36], [4.67, 5.39, 11.14], [2.33, 6.73, 12.15], [4.67, 5.39, 14.11], [2.33, 6.73, 15.13], [2.33, 4.04, 16.92], [4.67, 5.39, 18.71], [2.33, 6.73, 19.73], [4.67, 5.39, 21.69], [2.32, 6.74, 22.66], [2.31, 4.11, 24.52], [4.77, 5.43, 26.26], [2.42, 6.64, 27.19], [0.66, 3.48, 49.14], [1.99, 5.02, 48.31], [-0.01, 5.41, 47.54], [1.99, 5.02, 46.13], [-0.01, 5.41, 45.35], [0.66, 3.48, 44.6], [-0.01, 5.41, 43.13], [0.66, 3.48, 42.37], [1.99, 5.02, 41.6], [0.66, 3.48, 40.13], [1.99, 5.02, 39.37], [-0.01, 5.41, 38.61], [1.99, 5.02, 37.13], [-0.01, 5.41, 36.37], [0.66, 3.48, 35.61], [-0.01, 5.41, 34.12], [0.66, 3.48, 33.42], [1.98, 5.02, 32.6], [0.68, 3.44, 31.2], [1.99, 5.01, 30.46], [-0.01, 5.41, 29.72], [-2.0, 5.79, 49.14], [-0.68, 7.33, 48.31], [-2.67, 7.71, 47.54], [-0.67, 7.33, 46.13], [-2.68, 7.71, 45.35], [-2.01, 5.79, 44.6], [-2.67, 7.72, 43.13], [-2.01, 5.79, 42.37], [-0.67, 7.33, 41.6], [-2.01, 5.79, 40.13], [-0.67, 7.33, 39.37], [-2.67, 7.72, 38.61], [-0.67, 7.33, 37.13], [-2.67, 7.72, 36.37], [-2.01, 5.79, 35.61], [-2.66, 7.71, 34.13], [-2.01, 5.79, 33.42], [-0.67, 7.32, 32.6], [-2.06, 5.8, 31.21], [-0.66, 7.33, 30.46], [-2.58, 7.57, 29.46], [6.66, 2.33, 49.14], [-1.34, 3.86, 48.31], [5.99, 4.25, 47.54], [-1.34, 3.87, 46.13], [5.99, 4.25, 45.35], [6.66, 2.33, 44.6], [5.99, 4.25, 43.13], [6.66, 2.33, 42.37], [-1.34, 3.87, 41.6], [6.66, 2.33, 40.13], [-1.34, 3.87, 39.37], [5.99, 4.25, 38.61], [-1.34, 3.87, 37.13], [5.99, 4.25, 36.37], [6.66, 2.33, 35.61], [5.98, 4.25, 34.1], [6.67, 2.32, 33.4], [-1.34, 3.87, 32.6], [6.7, 2.28, 31.16], [-1.35, 3.88, 30.46], [6.01, 4.22, 29.61], [-0.01, 0.02, 49.14], [1.32, 1.55, 48.31], [-0.67, 1.94, 47.54], [1.33, 1.56, 46.13], [-0.68, 1.94, 45.35], [-0.01, 0.02, 44.6], [-0.67, 1.94, 43.13], [-0.01, 0.02, 42.37], [1.32, 1.56, 41.6], [-0.01, 0.02, 40.13], [1.32, 1.56, 39.37], [-0.67, 1.94, 38.61], [1.32, 1.56, 37.13], [-0.67, 1.94, 36.37], [-0.01, 0.02, 35.61], [-0.68, 1.96, 34.13], [-0.01, 0.02, 33.43], [1.29, 1.52, 32.6], [-0.01, 0.02, 30.99], [1.32, 1.61, 30.43], [-0.6, 2.09, 29.46], [3.99, 4.64, 49.14], [5.32, 6.17, 48.31], [3.33, 6.56, 47.54], [5.33, 6.18, 46.13], [3.32, 6.56, 45.35], [3.99, 4.64, 44.6], [3.32, 6.56, 43.13], [3.99, 4.64, 42.37], [5.32, 6.18, 41.6], [3.99, 4.64, 40.13], [5.32, 6.18, 39.37], [3.32, 6.56, 38.61], [5.32, 6.18, 37.13], [3.32, 6.56, 36.37], [3.99, 4.64, 35.61], [3.32, 6.55, 34.13], [3.99, 4.65, 33.4], [5.3, 6.23, 32.6], [4.01, 4.69, 31.17], [5.37, 6.15, 30.43], [3.16, 6.55, 29.46], [3.33, 1.17, 49.14], [4.66, 2.71, 48.31], [2.66, 3.1, 47.54], [4.66, 2.71, 46.13], [2.66, 3.1, 45.35], [3.33, 1.17, 44.6], [2.66, 3.1, 43.13], [3.32, 1.17, 42.37], [4.66, 2.71, 41.6], [3.32, 1.17, 40.13], [4.66, 2.71, 39.37], [2.66, 3.1, 38.61], [4.66, 2.71, 37.13], [2.66, 3.1, 36.37], [3.32, 1.17, 35.61], [2.66, 3.09, 34.1], [3.31, 1.17, 33.4], [4.66, 2.71, 32.57], [3.26, 1.16, 31.16], [4.66, 2.71, 30.46], [2.68, 3.13, 29.61], [1.33, 6.95, 49.14], [7.32, 0.4, 48.31], [5.33, 0.79, 47.54], [7.33, 0.4, 46.13], [5.32, 0.79, 45.35], [1.33, 6.95, 44.6], [5.32, 0.79, 43.13], [1.32, 6.95, 42.37], [7.32, 0.41, 41.6], [1.32, 6.95, 40.13], [7.32, 0.4, 39.37], [5.32, 0.79, 38.61], [7.32, 0.4, 37.13], [5.32, 0.79, 36.37], [1.32, 6.95, 35.61], [5.33, 0.79, 34.1], [1.33, 6.94, 33.42], [7.38, 0.39, 32.6], [1.36, 6.98, 31.2], [7.28, 0.37, 30.43], [5.28, 0.79, 29.61]], "relaxed_positions_A": [[2.33, 1.35, 6.86], [-0.0, 2.7, 7.4], [0.0, 0.0, 9.36], [2.33, 1.35, 11.14], [0.0, 2.69, 12.15], [2.33, 1.35, 14.11], [0.0, 2.69, 15.13], [0.0, 0.0, 16.92], [2.33, 1.35, 18.71], [0.0, 2.69, 19.73], [2.33, 1.35, 21.69], [0.01, 2.69, 22.69], [9.33, 0.0, 24.47], [2.24, 1.45, 26.37], [-0.14, 2.67, 27.15], [-0.0, 5.39, 6.86], [-2.34, 6.74, 7.4], [-2.33, 4.04, 9.36], [0.0, 5.39, 11.14], [-2.33, 6.73, 12.15], [0.0, 5.39, 14.11], [-2.33, 6.73, 15.13], [-2.33, 4.04, 16.92], [0.0, 5.39, 18.71], [-2.33, 6.73, 19.73], [0.0, 5.39, 21.69], [-2.33, 6.73, 22.69], [-2.29, 4.04, 24.48], [-0.02, 5.38, 26.45], [-2.29, 6.87, 27.13], [7.0, 1.35, 6.86], [4.66, 2.7, 7.4], [4.67, 0.0, 9.36], [7.0, 1.35, 11.14], [4.67, 2.69, 12.15], [7.0, 1.35, 14.11], [4.67, 2.69, 15.13], [4.67, 0.0, 16.92], [7.0, 1.35, 18.71], [4.67, 2.69, 19.73], [7.0, 1.35, 21.69], [4.67, 2.69, 22.72], [-0.03, 8.04, 24.49], [6.97, 1.23, 26.36], [4.67, 2.7, 26.79], [4.66, 5.39, 6.86], [2.33, 6.74, 7.4], [2.33, 4.04, 9.36], [4.67, 5.39, 11.14], [2.33, 6.73, 12.15], [4.67, 5.39, 14.11], [2.33, 6.73, 15.13], [2.33, 4.04, 16.92], [4.67, 5.39, 18.71], [2.33, 6.73, 19.73], [4.67, 5.39, 21.69], [2.34, 6.74, 22.69], [2.31, 4.09, 24.48], [4.78, 5.43, 26.38], [2.4, 6.63, 27.13], [0.66, 3.48, 49.17], [1.99, 5.01, 48.34], [-0.0, 5.4, 47.57], [1.99, 5.02, 46.15], [-0.01, 5.4, 45.38], [0.66, 3.48, 44.62], [-0.01, 5.4, 43.15], [0.66, 3.48, 42.39], [1.99, 5.02, 41.63], [0.66, 3.48, 40.15], [1.99, 5.02, 39.39], [-0.01, 5.4, 38.63], [1.99, 5.02, 37.16], [-0.01, 5.4, 36.4], [0.66, 3.48, 35.63], [-0.01, 5.4, 34.16], [0.66, 3.47, 33.4], [1.98, 5.02, 32.62], [0.68, 3.43, 31.22], [1.99, 5.01, 30.46], [-0.01, 5.41, 29.77], [-2.0, 5.79, 49.17], [-0.67, 7.32, 48.34], [-2.67, 7.71, 47.57], [-0.67, 7.33, 46.15], [-2.68, 7.71, 45.38], [-2.01, 5.79, 44.62], [-2.67, 7.71, 43.15], [-2.01, 5.79, 42.39], [-0.67, 7.33, 41.63], [-2.01, 5.79, 40.15], [-0.67, 7.33, 39.39], [-2.67, 7.71, 38.63], [-0.67, 7.33, 37.16], [-2.67, 7.71, 36.4], [-2.01, 5.79, 35.63], [-2.66, 7.71, 34.17], [-2.01, 5.8, 33.4], [-0.67, 7.32, 32.62], [-2.06, 5.8, 31.22], [-0.66, 7.33, 30.46], [-2.62, 7.63, 29.54], [6.66, 2.33, 49.17], [-1.34, 3.86, 48.34], [5.99, 4.25, 47.57], [-1.34, 3.86, 46.15], [5.99, 4.25, 45.38], [6.66, 2.32, 44.62], [5.99, 4.25, 43.15], [6.66, 2.33, 42.39], [-1.34, 3.87, 41.63], [6.66, 2.33, 40.15], [-1.34, 3.87, 39.39], [5.99, 4.25, 38.63], [-1.34, 3.87, 37.16], [5.99, 4.25, 36.4], [6.66, 2.33, 35.63], [5.99, 4.25, 34.14], [6.67, 2.31, 33.39], [-1.33, 3.88, 32.62], [6.7, 2.29, 31.21], [-1.35, 3.87, 30.46], [6.01, 4.2, 29.66], [-0.0, 0.02, 49.17], [1.33, 1.55, 48.34], [-0.67, 1.94, 47.57], [1.33, 1.55, 46.15], [-0.68, 1.94, 45.38], [-0.01, 0.02, 44.62], [-0.67, 1.94, 43.15], [-0.01, 0.02, 42.39], [1.33, 1.56, 41.63], [-0.01, 0.02, 40.15], [1.33, 1.56, 39.39], [-0.67, 1.94, 38.63], [1.33, 1.56, 37.16], [-0.67, 1.94, 36.4], [-0.01, 0.02, 35.63], [-0.68, 1.96, 34.17], [-0.01, 0.02, 33.39], [1.3, 1.52, 32.63], [-0.01, 0.02, 31.09], [1.33, 1.58, 30.4], [-0.63, 2.03, 29.54], [4.0, 4.64, 49.17], [5.32, 6.17, 48.34], [3.33, 6.56, 47.57], [5.33, 6.17, 46.15], [3.32, 6.56, 45.38], [3.99, 4.63, 44.62], [3.33, 6.56, 43.15], [3.99, 4.64, 42.39], [5.33, 6.17, 41.63], [3.99, 4.64, 40.15], [5.33, 6.17, 39.39], [3.33, 6.56, 38.63], [5.32, 6.17, 37.16], [3.33, 6.56, 36.4], [3.99, 4.64, 35.63], [3.32, 6.54, 34.17], [4.0, 4.65, 33.39], [5.31, 6.22, 32.63], [4.01, 4.69, 31.21], [5.34, 6.16, 30.39], [3.22, 6.56, 29.54], [3.33, 1.17, 49.17], [4.66, 2.7, 48.34], [2.66, 3.09, 47.57], [4.66, 2.71, 46.15], [2.66, 3.09, 45.38], [3.33, 1.17, 44.62], [2.66, 3.1, 43.15], [3.33, 1.17, 42.39], [4.66, 2.71, 41.63], [3.33, 1.17, 40.15], [4.66, 2.71, 39.39], [2.66, 3.1, 38.63], [4.66, 2.71, 37.16], [2.66, 3.1, 36.4], [3.33, 1.17, 35.63], [2.66, 3.09, 34.14], [3.31, 1.17, 33.39], [4.66, 2.71, 32.6], [3.27, 1.16, 31.21], [4.66, 2.71, 30.46], [2.69, 3.13, 29.66], [1.33, 6.94, 49.17], [7.32, 0.4, 48.34], [5.33, 0.79, 47.57], [7.33, 0.4, 46.15], [5.32, 0.78, 45.38], [1.33, 6.94, 44.62], [5.32, 0.79, 43.15], [1.33, 6.94, 42.39], [7.32, 0.4, 41.63], [1.33, 6.94, 40.15], [7.32, 0.4, 39.39], [5.33, 0.79, 38.63], [7.32, 0.4, 37.16], [5.33, 0.79, 36.4], [1.33, 6.94, 35.63], [5.33, 0.79, 34.14], [1.33, 6.95, 33.4], [7.37, 0.4, 32.63], [1.36, 6.99, 31.22], [7.3, 0.39, 30.4], [5.28, 0.8, 29.66]], "largest_force_eV_per_A": 0.01}, "run_times": ["structure search with the learned potential PET-MAD and D3 (207 atoms): 554 s on 16 vCPUs (AMD EPYC).", "r²SCAN+rVV10 potentials and edges of a bulk crystal in our DFT code, 2 runs (3 to 5 atoms): 3 to 4 s each on 16 vCPUs (AMD EPYC).", "HSE06 band edges of a bulk crystal in our DFT code, 2 runs (3 to 5 atoms): 7 s each on 16 vCPUs (AMD EPYC, Intel Xeon).", "r²SCAN+rVV10 relaxation of a slab in our DFT code, 3 runs (60 to 207 atoms): 124 to 1,472 s each on 16 vCPUs (Intel Xeon).", "r²SCAN+rVV10 single point of a slab in our DFT code (207 atoms): 276 s on 60 vCPUs (AMD EPYC).", "r²SCAN+rVV10 single point of a slab in our DFT code, 2 runs (60 to 147 atoms): 68 to 233 s each on 16 vCPUs (AMD EPYC, Intel Xeon)."]}